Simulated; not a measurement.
{"formula": "LiCmF4", "space_group": "I4_1/a", "property": "magnetic ground state among collinear orders", "method": {"name": "r²SCAN", "program": "dft", "known_error": "On compounds of Ce, Yb and the actinides in our tests, it told rightly whether a magnet has a net moment or is an antiferromagnet in 29 of 41, and gave moments to 30 of 43 that have no magnetic order."}, "notes": ["The moments are spins alone, and a site's is that within a sphere whose radius is about 0.4 of its atom's shortest bond.", "The values with spin–orbit coupling rest on a further run, with no atom moved and the spins started along c. All the others leave it out.", "Nearly all the compounds of Cm from which the hull is built are copies of like elements' compounds, so a missing competing phase is likelier than usual.", "The gap of a halide in r²SCAN is typically 25 to 35% too narrow, by our tests.", "With spin–orbit coupling a gap in r²SCAN is usually too narrow, so it needn't be nearer the real one than the gap without."], "caution": "Some of these results are doubtful; see the notes after them.", "values": {"magnetic_order": "antiferromagnetic", "kind_of_order_is_decided_in_this_method": true, "net_moment_μB_per_formula_unit": 0.0, "site_moments_μB": {"Cm": [6.45, -6.45]}, "with_spin_orbit": {"sizes_of_spin_moments_μB": {"Cm": 6.27}}, "without_it_on_the_same_k_points": {"sizes_of_spin_moments_μB": {"Cm": 6.45}}, "list_of_orders": [{"order": "the ground state's order (spins opposed in all of the Cm–Cm pairs at 3.85 Å and none at 5.26 Å)", "energy_meV_per_magnetic_atom": -3.8}, {"order": "spins opposed in 3/4 of the Cm–Cm pairs at 3.85 Å and half at 5.26 Å", "energy_meV_per_magnetic_atom": -2.9}, {"order": "spins opposed in half of the Cm–Cm pairs at 3.85 Å and all at 5.26 Å", "energy_meV_per_magnetic_atom": -1.9}, {"order": "spins opposed in half of the Cm–Cm pairs at 3.85 Å and none at 5.26 Å", "energy_meV_per_magnetic_atom": -1.9}, {"order": "parallel spins", "energy_meV_per_magnetic_atom": 0}]}, "structure": {"origin_choice": 2, "cell": {"a": 5.263, "c": 11.254}, "sites": [["Li", "4a", 0, 0.25, 0.125], ["Cm", "4b", 0, 0.25, 0.625], ["F", "16f", 0.155, 0.0259, 0.7957]], "relaxed_in": "r²SCAN", "starting_structure": "a guess, made by putting other elements into another crystal's structure, with its cell estimated from like compounds, by learned potentials and a fit to DFT's volumes"}, "ground_state": {"method": "r²SCAN", "program": "dft", "energy_above_hull_meV_per_atom": 18}, "notes_on_the_results": {"notes": ["By their coarse meshes of k-points, the list's energies can be several meV off.", "The crystal's relaxation began in space group C2/c with 12 atoms in the primitive cell, and ended within 0.03 Å of the higher symmetry of space group I4_1/a.", "Spins are opposed in all of the Cm–Cm pairs at 3.85 Å and in none at 5.26 Å. The spins form alternating (001) layers, 2.8 Å apart.", "This is the lowest state found from six collinear starts. The list's distances and energies, per Cm, are from rougher runs with fewer k-points, on the structure relaxed from parallel spins. With the two compared states relaxed and with the full k-points, this state lies 3.8 meV per Cm below parallel spins. The list leaves out further states, from −0.9 up."]}}